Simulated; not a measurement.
{"material": "P4₂/mnm MgF₂(100) on Pm-3m Mg₃NF₃(100)", "family": "junctions of semiconductors and insulators", "design": {"substrate": "Mg3NF3", "film": "MgF2", "fit": 1}, "method": "One abrupt interface between two stoichiometric slabs in vacuum, at 0 K, with the film strained to the substrate. Indices are on the axes of each space group's standard setting. Each crystal was relaxed beforehand in r²SCAN+rVV10 in VASP. The learned potential PET-MAD ranked its faces and endings, and with D3 chose the arrangement, and but for magnetic metals and some other magnets set the film's thinning and inner displacements and each slab's far face, which DFT holds as they are. r²SCAN+rVV10 in our DFT code (PAW, 480 eV, dipole correction) relaxed up to 6 Å on each side of the interface, and the same atoms of each slab alone, for up to three pairs of endings. The values are those of the pair with the highest work of separation less the cost of its two cuts, which is the potential's less what the bare slabs gain in DFT. Band edges are those of the unstrained bulk crystals in HSE06, plus any spin–orbit shift from r²SCAN in VASP, lined up by the atoms' potentials in each slab's middle, and followed to the interface along any field there.", "check_against_measurements": {"summary": "The valence offsets were compared with published measurements on 103 pairs, whatever face was measured, and the conduction offsets on 40, many of them derived from measured gaps. They were 0.91 and 0.93 eV off (root mean square). Half of the valence offsets were within 0.38 eV, but 19 missed by over 1 eV, and the worst by 3.9 eV. Sorted afterwards, those with a face that is said to be made neutral by a partly filled plane, or with a warning of a field, did no better than predicting no change, and those with a gap of over 6 eV were about 1.2 eV off. The work and the dipole are unchecked. About a fifth of the library was added after this comparison: most of its magnets, ordered alloys and semimetals, every crystal of over 24 atoms, and those with Pr, Nd or a noble gas.", "properties": {"valence offset": {"bar": "missed, with a mean error in a change of 0.92 eV, against a bar of 0.35 and 1.76 for predicting no change", "least_change_taken_as_resolved": "0.95 eV"}, "conduction offset": {"bar": "missed, with a mean error in a change of 0.70 eV, against a bar of 0.35 and 1.42 for predicting no change", "least_change_taken_as_resolved": "0.95 eV"}}}, "warnings": ["Nothing tests how far the two crystals would react in time, or whether this interface could be grown. Other faces, endings or oxygen contents can give very different values."], "substrate": {"formula": "Mg3NF3", "space_group": "Pm-3m", "lattice_lengths_A": [4.181, 4.181, 4.181], "face": "(100)", "cells_in_the_ending": 1, "outer_planes_before_relaxing": "Mg₂NF, MgF₂ at 2.1 Å", "on_the_relaxed_bare_face": "each element's outermost atom lies at a depth of 0.0 Å for F, 0.2 Å for Mg and 0.2 Å for N", "hse06_gap_eV": 5.48, "r2scan_rvv10_gap_without_spin_orbit_coupling_eV": 4.52, "spin_orbit_coupling_included": false, "bare_ionisation_energy_eV": 6.04, "bare_electron_affinity_eV": 0.55}, "film": {"formula": "MgF2", "space_group": "P4_2/mnm", "lattice_lengths_A": [4.586, 4.586, 3.027], "face": "(100)", "cells_in_the_ending": 1, "outer_planes_before_relaxing": "F, Mg at 0.9 Å, F at 1.8 Å, F at 2.3 Å", "on_the_relaxed_bare_face": "each element's outermost atom lies at a depth of 0.0 Å for F and 1.0 Å for Mg", "note": "The lattice lengths are the unstrained crystal's, and the bare levels the strained film's.", "hse06_gap_eV": 9.63, "r2scan_rvv10_gap_without_spin_orbit_coupling_eV": 8.14, "spin_orbit_coupling_included": false, "bare_ionisation_energy_eV": 11.62, "bare_electron_affinity_eV": 1.98}, "fit": "4 cells of MgF₂(100) on 3 of Mg₃NF₃(100), with [001] along [011], in 52.4 Å² and 201 atoms; the film is strained by −2.3% and −3.3% in the plane and +3.3% along its normal", "values": {"valence_offset_eV": -3.66, "conduction_offset_eV": 0.49, "work_of_separation_J_per_m2": 0.85, "shortest_distance_across_A": 1.95, "interface_dipole_eV": 1.92, "alignment": "straddling (type I), with the lower conduction edge in Mg₃NF₃ and the higher valence edge in Mg₃NF₃"}, "standard_errors": {}, "definitions": {"valence_offset_eV": "The film's valence edge less the substrate's.", "conduction_offset_eV": "The film's conduction edge less the substrate's.", "work_of_separation_J_per_m2": "The energy to part the interface into two relaxed slabs, with the film still strained.", "shortest_distance_across_A": "The shortest distance between an atom of the substrate and one of the film.", "interface_dipole_eV": "How far joining raises the film's levels against the substrate's, from where a common vacuum level puts them."}, "search": ["the learned potential PET-MAD, with D3's dispersion, relaxed 32 placings of 2 pairs of endings, and has a work of separation of 0.93 J/m² for this one", "Mg₃NF₃ ends, before relaxing and in one cell of its face, in Mg₂NF, MgF₂ at 2.1 Å", "MgF₂ ends, before relaxing and in one cell of its face, in F, Mg at 0.9 Å, F at 1.8 Å, F at 2.3 Å"], "other_endings": ["in the same DFT with Mg₃NF₃ ending in MgF₂, Mg₂NF at 2.1 Å, which ranks 0.09 J/m² behind: valence offset −4.48 eV, conduction offset −0.34 eV, dipole +1.81 eV and work of separation 0.76 J/m², with a bare ionisation energy of 5.32 eV for Mg₃NF₃ and F–Mg nearest across (its joined cell's furthest atom, of F, moved 1.23 Å; less sure, for a rearranged joined cell and the start of a reaction or of mixing)"], "bonding": "shortest distance across 1.95 Å (F–Mg, the film's atom first); contacts within 1.17 times their covalent radii and 0.7 Å of both atoms' shortest: F–Mg 7.6 per nm² at 1.95–2.00 Å, Mg–F 1.9 per nm² at 2.28 Å, Mg–N 3.8 per nm² at 2.30–2.34 Å", "structure": {"cell_A": [[4.181, 4.181, 0.0], [-8.362, 4.181, 0.0], [0.0, 0.0, 53.76]], "symbols": "Mg F F Mg Mg N F Mg F F Mg Mg N F Mg F F Mg Mg N F Mg F F Mg Mg N F Mg F F Mg Mg N F Mg F F Mg Mg N F Mg F F Mg Mg N F Mg F F Mg Mg N F Mg F F Mg Mg N F Mg F F Mg Mg N F Mg F F Mg Mg N F Mg F F Mg Mg N F Mg F F Mg Mg N F Mg F F Mg Mg N F Mg F F Mg Mg N F F Mg F F Mg F F Mg F F Mg F F Mg F F Mg F F Mg F F Mg F F Mg F F Mg F F Mg F F Mg F F Mg F F Mg F F Mg F F Mg F F Mg F F Mg F F Mg F F Mg F F Mg F F Mg F F Mg F F Mg F F Mg F F Mg F F Mg F F Mg F F Mg F F Mg F F Mg F F Mg F", "substrate_atoms": 105, "positions_from_the_learned_potential_A": [[-2.09, 6.27, 7.29], [-2.1, 4.18, 7.22], [-4.19, 6.27, 7.22], [-4.18, 6.27, 9.32], [-2.1, 4.18, 9.32], [-2.09, 6.27, 9.34], [-4.18, 4.18, 9.36], [-2.09, 6.27, 11.43], [-2.09, 4.18, 11.44], [-4.18, 6.27, 11.43], [-4.18, 6.27, 13.53], [-2.09, 4.18, 13.53], [-2.09, 6.27, 13.53], [-4.18, 4.18, 13.53], [-2.09, 6.27, 15.62], [-2.09, 4.18, 15.62], [-4.18, 6.27, 15.62], [-4.18, 6.27, 17.71], [-2.09, 4.18, 17.71], [-2.09, 6.27, 17.71], [-4.18, 4.18, 17.71], [-2.09, 6.27, 19.8], [-2.09, 4.18, 19.8], [-4.18, 6.27, 19.8], [-4.19, 6.28, 21.91], [-2.09, 4.17, 21.91], [-2.09, 6.28, 21.88], [-4.18, 4.18, 21.9], [-2.08, 6.27, 23.94], [-2.06, 4.16, 23.96], [-4.24, 6.31, 23.98], [-4.13, 6.24, 26.05], [-2.12, 4.21, 26.08], [-2.11, 6.3, 25.94], [-4.19, 4.2, 26.01], [2.09, 2.09, 7.29], [-6.28, 4.18, 7.22], [-0.0, 2.09, 7.22], [-0.0, 2.09, 9.32], [-6.28, 4.18, 9.32], [2.09, 2.09, 9.34], [4.18, 4.18, 9.36], [2.09, 2.09, 11.43], [-6.28, 4.18, 11.44], [-0.0, 2.09, 11.43], [-0.0, 2.09, 13.53], [-6.27, 4.18, 13.53], [2.09, 2.09, 13.53], [0.0, 0.0, 13.53], [2.09, 2.09, 15.62], [-6.27, 4.18, 15.62], [-0.0, 2.09, 15.62], [-0.0, 2.09, 17.71], [-6.27, 4.18, 17.71], [2.09, 2.09, 17.71], [0.0, 0.0, 17.71], [2.09, 2.09, 19.8], [-6.27, 4.18, 19.8], [-0.0, 2.09, 19.8], [0.0, 2.09, 21.91], [-6.27, 4.19, 21.9], [2.08, 2.1, 21.9], [0.0, 0.0, 21.9], [2.07, 2.12, 24.05], [-6.3, 4.25, 23.98], [0.04, 2.08, 24.06], [-0.04, 2.13, 26.31], [-6.23, 4.14, 26.05], [-6.22, 6.23, 26.28], [-4.1, 8.29, 26.67], [-2.09, 2.09, 7.29], [2.08, 4.18, 7.22], [-0.0, 6.27, 7.22], [-0.0, 6.27, 9.32], [2.09, 4.18, 9.32], [-2.09, 2.09, 9.34], [-0.0, 4.18, 9.36], [-2.09, 2.09, 11.43], [2.09, 4.18, 11.44], [-0.0, 6.27, 11.43], [-4.18, 2.09, 13.53], [2.09, 4.18, 13.53], [-2.09, 2.09, 13.53], [-0.0, 4.18, 13.53], [-2.09, 2.09, 15.62], [2.09, 4.18, 15.62], [-4.18, 2.09, 15.62], [-4.18, 2.09, 17.71], [2.09, 4.18, 17.71], [-2.09, 2.09, 17.71], [-0.0, 4.18, 17.71], [-2.09, 2.09, 19.8], [2.09, 4.18, 19.8], [-4.18, 2.09, 19.8], [-4.17, 2.09, 21.91], [2.09, 4.18, 21.91], [-2.08, 2.08, 21.9], [0.0, 4.18, 21.89], [-2.06, 2.06, 24.03], [2.1, 4.15, 24.07], [0.02, 6.25, 23.96], [-4.2, 2.12, 26.09], [2.06, 4.23, 26.31], [-2.09, 2.1, 26.09], [-0.01, 4.2, 26.43], [-5.1, 5.11, 46.54], [-5.68, 3.6, 45.57], [-3.86, 3.87, 44.75], [-6.51, 4.43, 44.02], [-6.16, 6.18, 43.17], [-4.76, 2.68, 42.31], [-5.28, 5.29, 41.67], [-5.65, 3.56, 40.79], [-3.94, 3.95, 39.91], [-6.55, 4.47, 39.31], [-6.17, 6.18, 38.43], [-4.74, 2.66, 37.54], [-5.26, 5.27, 36.94], [-5.65, 3.56, 36.06], [-3.94, 3.95, 35.17], [-6.55, 4.47, 34.58], [-6.17, 6.18, 33.69], [-4.76, 2.68, 32.74], [-5.33, 5.34, 32.07], [-5.69, 3.62, 31.22], [-3.96, 3.97, 30.34], [-6.54, 4.47, 29.4], [2.04, 2.15, 28.62], [-4.44, 2.38, 28.05], [-1.96, 1.98, 46.54], [1.64, 4.64, 45.57], [-0.72, 0.73, 44.75], [0.81, 5.47, 44.02], [-3.03, 3.04, 43.17], [2.56, 3.72, 42.31], [-2.14, 2.15, 41.67], [1.67, 4.61, 40.79], [-0.8, 0.81, 39.91], [0.76, 5.51, 39.31], [-3.03, 3.04, 38.43], [2.58, 3.7, 37.54], [-2.12, 2.14, 36.94], [1.67, 4.61, 36.06], [-0.8, 0.81, 35.17], [0.76, 5.51, 34.58], [-3.03, 3.04, 33.69], [2.58, 3.7, 32.86], [-2.11, 2.13, 32.22], [1.71, 4.55, 31.39], [-0.73, 0.74, 30.57], [0.79, 5.46, 29.95], [-2.9, 2.91, 29.04], [2.26, 4.09, 28.3], [-3.01, 7.2, 46.54], [-3.58, 5.69, 45.57], [-1.77, 5.96, 44.75], [-4.42, 6.52, 44.02], [-4.07, 8.27, 43.17], [-2.67, 4.77, 42.31], [-3.19, 7.38, 41.67], [-3.55, 5.65, 40.79], [-1.85, 6.04, 39.91], [-4.46, 6.56, 39.31], [-4.08, 8.27, 38.43], [-2.65, 4.75, 37.54], [-3.17, 7.36, 36.94], [-3.55, 5.65, 36.06], [-1.85, 6.04, 35.17], [-4.46, 6.56, 34.58], [-4.08, 8.27, 33.69], [-2.67, 4.77, 32.74], [-3.24, 7.43, 32.07], [-3.61, 5.7, 31.22], [-1.9, 6.1, 30.37], [-4.45, 6.55, 29.4], [-0.07, 0.08, 28.9], [-2.37, 4.45, 28.05], [0.13, 4.07, 46.54], [-0.45, 2.55, 45.57], [1.37, 2.83, 44.75], [-1.28, 3.38, 44.02], [-0.94, 5.13, 43.17], [0.47, 1.63, 42.31], [-0.05, 4.24, 41.67], [-0.42, 2.52, 40.79], [1.29, 2.9, 39.91], [-1.33, 3.42, 39.31], [-0.94, 5.13, 38.43], [0.49, 1.61, 37.54], [-0.03, 4.23, 36.94], [-0.42, 2.52, 36.06], [1.29, 2.9, 35.17], [-1.33, 3.42, 34.58], [-0.94, 5.13, 33.69], [0.49, 1.62, 32.85], [-0.02, 4.22, 32.23], [-0.36, 2.49, 31.39], [1.37, 2.83, 30.48], [-1.27, 3.4, 29.96], [-0.91, 5.1, 29.1], [0.11, 1.94, 28.3]], "relaxed_positions_A": [[-2.09, 6.27, 7.29], [-2.1, 4.18, 7.22], [-4.19, 6.27, 7.22], [-4.18, 6.27, 9.32], [-2.1, 4.18, 9.32], [-2.09, 6.27, 9.34], [-4.18, 4.18, 9.36], [-2.09, 6.27, 11.43], [-2.09, 4.18, 11.44], [-4.18, 6.27, 11.43], [-4.18, 6.27, 13.53], [-2.09, 4.18, 13.53], [-2.09, 6.27, 13.53], [-4.18, 4.18, 13.53], [-2.09, 6.27, 15.62], [-2.09, 4.18, 15.62], [-4.18, 6.27, 15.62], [-4.18, 6.27, 17.71], [-2.09, 4.18, 17.71], [-2.09, 6.27, 17.71], [-4.18, 4.18, 17.71], [-2.09, 6.27, 19.8], [-2.09, 4.18, 19.8], [-4.18, 6.27, 19.8], [-4.19, 6.28, 21.9], [-2.09, 4.17, 21.91], [-2.09, 6.27, 21.89], [-4.18, 4.18, 21.9], [-2.09, 6.27, 23.94], [-2.06, 4.14, 23.98], [-4.25, 6.31, 23.97], [-4.13, 6.23, 26.05], [-2.11, 4.24, 26.07], [-2.12, 6.3, 25.92], [-4.19, 4.19, 25.98], [2.09, 2.09, 7.29], [-6.28, 4.18, 7.22], [-0.0, 2.09, 7.22], [-0.0, 2.09, 9.32], [-6.28, 4.18, 9.32], [2.09, 2.09, 9.34], [4.18, 4.18, 9.36], [2.09, 2.09, 11.43], [-6.28, 4.18, 11.44], [-0.0, 2.09, 11.43], [0.0, 2.09, 13.53], [-6.27, 4.18, 13.53], [2.09, 2.09, 13.53], [0.0, 0.0, 13.53], [2.09, 2.09, 15.62], [-6.27, 4.18, 15.62], [0.0, 2.09, 15.62], [0.0, 2.09, 17.71], [-6.27, 4.18, 17.71], [2.09, 2.09, 17.71], [0.0, 0.0, 17.71], [2.09, 2.09, 19.8], [-6.27, 4.18, 19.8], [0.0, 2.09, 19.8], [0.0, 2.09, 21.9], [-6.28, 4.19, 21.9], [2.08, 2.1, 21.91], [-0.0, 0.0, 21.91], [2.07, 2.11, 24.04], [-6.31, 4.25, 23.97], [0.02, 2.07, 24.11], [-0.01, 2.11, 26.26], [-6.22, 4.13, 26.05], [-6.22, 6.22, 26.27], [-4.1, 8.29, 26.62], [-2.09, 2.09, 7.29], [2.08, 4.18, 7.22], [-0.0, 6.27, 7.22], [-0.0, 6.27, 9.32], [2.09, 4.18, 9.32], [-2.09, 2.09, 9.34], [-0.0, 4.18, 9.36], [-2.09, 2.09, 11.43], [2.09, 4.18, 11.44], [-0.0, 6.27, 11.43], [-4.18, 2.09, 13.53], [2.09, 4.18, 13.53], [-2.09, 2.09, 13.53], [0.0, 4.18, 13.53], [-2.09, 2.09, 15.62], [2.09, 4.18, 15.62], [-4.18, 2.09, 15.62], [-4.18, 2.09, 17.71], [2.09, 4.18, 17.71], [-2.09, 2.09, 17.71], [0.0, 4.18, 17.71], [-2.09, 2.09, 19.8], [2.09, 4.18, 19.8], [-4.18, 2.09, 19.8], [-4.17, 2.09, 21.91], [2.09, 4.18, 21.9], [-2.08, 2.08, 21.92], [0.0, 4.18, 21.91], [-2.07, 2.07, 24.06], [2.11, 4.16, 24.11], [0.04, 6.24, 23.98], [-4.24, 2.12, 26.07], [2.07, 4.19, 26.26], [-2.1, 2.1, 26.2], [0.01, 4.17, 26.31], [-5.11, 5.12, 46.52], [-5.69, 3.6, 45.55], [-3.87, 3.88, 44.73], [-6.52, 4.44, 44.0], [-6.18, 6.18, 43.15], [-4.77, 2.69, 42.29], [-5.29, 5.29, 41.64], [-5.66, 3.57, 40.77], [-3.95, 3.95, 39.88], [-6.57, 4.48, 39.29], [-6.18, 6.19, 38.4], [-4.75, 2.67, 37.51], [-5.27, 5.28, 36.92], [-5.66, 3.57, 36.03], [-3.95, 3.95, 35.15], [-6.57, 4.48, 34.55], [-6.18, 6.19, 33.67], [-4.78, 2.69, 32.76], [-5.35, 5.35, 32.08], [-5.66, 3.63, 31.19], [-3.99, 3.99, 30.36], [-6.54, 4.48, 29.36], [2.03, 2.15, 28.61], [-4.37, 2.31, 28.01], [-1.98, 1.98, 46.52], [1.63, 4.65, 45.55], [-0.74, 0.74, 44.73], [0.79, 5.48, 44.0], [-3.04, 3.05, 43.15], [2.55, 3.73, 42.29], [-2.15, 2.16, 41.64], [1.66, 4.62, 40.77], [-0.82, 0.82, 39.88], [0.75, 5.52, 39.29], [-3.04, 3.05, 38.4], [2.57, 3.71, 37.51], [-2.14, 2.14, 36.92], [1.66, 4.62, 36.03], [-0.82, 0.82, 35.15], [0.75, 5.52, 34.55], [-3.04, 3.05, 33.67], [2.55, 3.72, 32.84], [-2.12, 2.12, 32.22], [1.69, 4.57, 31.36], [-0.73, 0.73, 30.54], [0.85, 5.45, 29.87], [-2.45, 2.45, 28.45], [2.27, 4.12, 28.25], [-3.02, 7.21, 46.52], [-3.6, 5.7, 45.55], [-1.78, 5.97, 44.73], [-4.43, 6.53, 44.0], [-4.09, 8.27, 43.15], [-2.68, 4.78, 42.29], [-3.2, 7.38, 41.64], [-3.57, 5.66, 40.77], [-1.86, 6.05, 39.88], [-4.48, 6.57, 39.29], [-4.09, 8.28, 38.4], [-2.66, 4.76, 37.51], [-3.18, 7.37, 36.92], [-3.57, 5.66, 36.03], [-1.86, 6.05, 35.15], [-4.48, 6.57, 34.55], [-4.09, 8.28, 33.67], [-2.68, 4.79, 32.76], [-3.25, 7.43, 32.04], [-3.62, 5.66, 31.19], [-1.92, 6.1, 30.37], [-4.47, 6.55, 29.36], [-0.04, 0.04, 28.89], [-2.3, 4.37, 28.01], [0.11, 4.07, 46.52], [-0.46, 2.56, 45.55], [1.36, 2.83, 44.73], [-1.3, 3.39, 44.0], [-0.95, 5.14, 43.15], [0.46, 1.64, 42.29], [-0.06, 4.25, 41.64], [-0.43, 2.53, 40.77], [1.27, 2.91, 39.88], [-1.34, 3.43, 39.29], [-0.95, 5.14, 38.4], [0.48, 1.62, 37.51], [-0.05, 4.23, 36.92], [-0.43, 2.53, 36.03], [1.27, 2.91, 35.15], [-1.34, 3.43, 34.55], [-0.95, 5.14, 33.67], [0.47, 1.63, 32.84], [-0.05, 4.23, 32.18], [-0.39, 2.49, 31.36], [1.36, 2.83, 30.44], [-1.26, 3.33, 29.87], [-0.93, 5.11, 29.13], [0.06, 1.91, 28.25]], "largest_force_eV_per_A": 0.055}, "run_times": ["structure search with the learned potential PET-MAD and D3 (201 atoms): 264 s on 16 vCPUs (AMD EPYC).", "r²SCAN+rVV10 potentials and edges of a bulk crystal in our DFT code, 2 runs (6 to 7 atoms): 3 to 17 s each on 16 vCPUs (AMD EPYC, Intel Xeon).", "HSE06 band edges of a bulk crystal in our DFT code, 2 runs (6 to 7 atoms): 4 to 5 s each on 16 vCPUs (Intel Xeon).", "r²SCAN+rVV10 relaxation of a slab in our DFT code, 5 runs (96 to 201 atoms): 46 to 679 s each on 16 vCPUs (AMD EPYC, Intel Xeon).", "r²SCAN+rVV10 single point of a slab in our DFT code, 5 runs (96 to 201 atoms): 44 to 290 s each on 16 vCPUs (AMD EPYC)."]}